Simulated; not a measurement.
{"formula": "Pt6CdSn", "space_group": "P4/mmm", "property": "electric field gradients and quadrupole couplings", "method": {"name": "r²SCAN", "program": "dft", "known_error": "These runs use's own PAW data, which differ from the ground state's."}, "notes": ["The gradients are for atoms at rest. Vzz is the tensor's principal value of largest size. A site's number counts its element's sites in the structure's order.", "Spin–orbit coupling is left out, which can move the gradients at and beside Pt and Sn. In our tests it moved some heavy elements' by next to nothing, and Bi's in Bi₂Se₃ by over half."], "caution": "Some of these results are doubtful; see the notes after them.", "structure": {"cell": {"a": 5.661, "c": 4.032}, "sites": [["Pt", "2e", 0, 0.5, 0.5], ["Pt", "4j", 0.2511, 0.2511, 0], ["Cd", "1b", 0, 0, 0.5], ["Sn", "1d", 0.5, 0.5, 0.5]], "relaxed_in": "r²SCAN", "starting_structure": "a guess, made by putting other elements into another crystal's structure, and relaxing or resizing it with learned potentials"}, "values": {"sites": {"Pt1": {"Vzz_1e21_V_per_m2": -10.8, "asymmetry": 0.77, "Vzz_axis": "along c"}, "Pt2": {"Vzz_1e21_V_per_m2": -10.0, "asymmetry": 0.08, "Vzz_axis": "at right angles to c"}, "Cd": {"Vzz_1e21_V_per_m2": -0.3, "asymmetry": 0.0}, "Sn": {"Vzz_1e21_V_per_m2": null}}}, "ground_state": {"method": "r²SCAN", "program": "dft", "energy_above_hull_meV_per_atom": 0, "magnetic_order": "none"}, "notes_on_the_results": {"notes": ["In 10²¹ V/m², Vzz comes out as +0.2 (asymmetry 0.00) at Sn. That isn't given as a value, since it changes much with the k-points.", "By Löwdin's projections in the DFT code, Pt1's d orbitals hold 9.07 electrons, and dxy + dx²−y² − (dxz + dyz)/2 − dz² is +0.08, with z along the axis of Vzz; Pt2's d orbitals hold 9.07 electrons, and dxy + dx²−y² − (dxz + dyz)/2 − dz² is +0.08, with z along the axis of Vzz. These counts move charge from anions to cations, so they compare only between sites with like neighbours, and to about 0.03 electron. A positive imbalance makes Vzz more positive, but uneven p orbitals, which aren't counted, often outweigh it.", "The gradient at Pt1 and Pt2 is what is left of large parts that cancel.", "At Cd, a coarser mesh of k-points may change the gradient by up to a quarter, or by 0.04 × 10²¹ V/m² where it is small.", "We haven't compared a gradient at Pt1 and Pt2 with measurement, so the known error doesn't cover it."]}, "run_times": {"this_property": ["r²SCAN single point with electric field gradients (8 atoms, 3,000 k-points): 84 s on 4 vCPUs (Intel Xeon).", "r²SCAN single point with electric field gradients on a coarser k-mesh as a check (8 atoms, 1,408 k-points): 28 s on 4 vCPUs (Intel Xeon).", "r²SCAN single point (8 atoms, 648 k-points): 10 s on 4 vCPUs (AMD EPYC).", "Together these used 8.1 vCPU-minutes."]}}